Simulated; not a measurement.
{"formula": "CuMo6Te6", "space_group": "C2/m", "property": "plasma frequency and Fermi velocity", "method": {"name": "r²SCAN+rVV10", "program": "The DFT code and BoltzTraP2 26.3.1", "known_error": "In our tests on 28 metals, its plasma frequencies missed the measured ones by 13% in the median and were mostly too high, most of all in the magnets Fe and FeSn, at 1.7 and 2.6 times the measured."}, "notes": ["BoltzTraP2 interpolated the bands from 516 irreducible k-points. The sums over the Fermi surface are at 300 K, without spin–orbit coupling. The plasma frequency is Drude's, unscreened. All electrons are taken to have one mean free path λ, which isn't calculated. Correlations that make electrons heavier are left out."], "caution": "The crystal's structure or ground state is in some doubt; see the notes after the results.", "structure": {"cell": {"a": 17.52, "b": 4.563, "c": 9.338, "beta": 121.46}, "sites": [["Cu", "2a", 0, 0, 0], ["Mo", "4i", 0.149, 0, 0.9239], ["Mo", "4i", 0.2892, 0, 0.8879], ["Mo", "4i", 0.3121, 0, 0.1904], ["Te", "4i", 0.1189, 0, 0.5974], ["Te", "4i", 0.1685, 0, 0.2475], ["Te", "4i", 0.4667, 0, 0.1726]], "relaxed_in": "r²SCAN+rVV10", "starting_structure": "a guess, made by putting other elements into another crystal's structure, and relaxing or resizing it with learned potentials"}, "values": {"plasma_frequency_eV": 1.35, "rms_fermi_velocity_1e5_m_per_s": 2.2, "resistivity_times_mean_free_path_1e-16_ohm_m2": 66.1, "lowest_plasma_frequency_eV": 0.84, "highest_plasma_frequency_eV": 1.69, "resistivity_times_mean_free_path_along_best_axis_1e-16_ohm_m2": 48.9, "resistivity_times_mean_free_path_along_worst_axis_1e-16_ohm_m2": 147}, "ground_state": {"method": "r²SCAN+rVV10", "program": "dft", "energy_above_hull_meV_per_atom": 17, "magnetic_order": "none"}, "notes_on_the_results": {"notes": ["The plasma frequency is 1.69 eV along b, 1.39 at 26° from the normal to the ab plane and 0.84 at 6° from [10−1], with a root mean square of 1.35. On their own k-mesh, these sums have 0.35 states per eV and atom at the Fermi level.", "The resistivity times λ is 48.9 × 10⁻¹⁶ Ω m² along b, 55.1 at 25° from the normal to the ab plane and 147 at 5° from [10−1], with a harmonic mean of 66.1.", "The remaining notes are on the crystal's structure and ground state.", "The crystal lies 17 meV per atom above another structure of this formula, one built by analogy with a form of AgMo₆Te₆, in space group C2."]}, "run_times": {"this_property": ["r²SCAN+rVV10 single point with band energies, 5 runs (13 atoms, 135 k-points): from 12 s (bands at 72 k-points) to 63 s (bands at 320 k-points) on 16 vCPUs, summing to 2.5 min.", "BoltzTraP2, band interpolation and Boltzmann transport, 3 runs (13 atoms, 4 bands): from 2 s (72 irreducible k-points) to 3 s (516 irreducible k-points) on 4 vCPUs (Intel Xeon), summing to 7 s.", "Together these used 40 vCPU-minutes."]}}